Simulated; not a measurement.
{"formula": "Ra2AuInO4", "space_group": "P4/mmm", "property": "band gap", "method": {"name": "HSE06, without phonons or spin–orbit coupling, but for the values that name the coupling", "program": "dft", "known_error": "In our tests on 31 oxides and halides of Zn, Cd, Ga, In, Ge, Sn or Sb, HSE06's gap was nearly always narrower than the measured one, by 0.55 eV on average."}, "notes": ["The change that spin–orbit coupling makes to the gap is from HSE06 made self-consistent with it.", "The remaining notes are on the crystal's structure and ground state.", "Nearly all the compounds of Ra from which the hull is built are copies of like elements' compounds, so a missing competing phase is likelier than usual."], "values": {"band_gap_eV": 2.64, "gap_type": "indirect", "valence_top_at": "M", "conduction_bottom_at": "Γ", "least_direct_gap_eV": 3.01, "least_direct_gap_at": "Γ", "band_gap_with_spin_orbit_eV": 2.68, "least_direct_gap_with_spin_orbit_eV": 2.84}, "structure": {"cell": {"a": 4.221, "c": 8.567}, "sites": [["Ra", "2g", 0, 0, 0.2691], ["Au", "1c", 0.5, 0.5, 0], ["In", "1d", 0.5, 0.5, 0.5], ["O", "2e", 0, 0.5, 0.5], ["O", "2h", 0.5, 0.5, 0.234]], "relaxed_in": "r²SCAN", "starting_structure": "a guess, made by putting other elements into another crystal's structure, with its cell estimated from like compounds, by learned potentials and a fit to DFT's volumes"}, "ground_state": {"method": "r²SCAN", "program": "dft", "energy_above_hull_meV_per_atom": 0, "band_gap_eV": 1.83, "band_gap_with_spin_orbit_eV": 1.76, "magnetic_order": "none"}, "run_times": {"this_property": ["HSE06 single point with band energies (8 atoms, 64 k-points, bands at 1 k-point): 11 s on 16 vCPUs (Intel Xeon).", "HSE06 single point (8 atoms, 32 k-points): 8 s on 16 vCPUs (Intel Xeon).", "HSE06+SOC single point (8 atoms, 32 k-points): 2.1 min on 16 vCPUs (AMD EPYC).", "Together these used 39 vCPU-minutes."]}}